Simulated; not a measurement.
{"property": "how strain changes a point defect's energies", "host": "silicon", "formula": "Si", "defect": "B on a site of Si paired with In on a site of Si", "symbol": "B_Si–In_Si", "method": "Plane-wave PAW DFT, in a supercell of 256 sites with one k-point away from Γ, Gaussian smearing of 0.01 eV and no symmetry, at 0 K and without vibrations, dispersion or spin–orbit coupling. Each charge starts from its own lowest site, structure and spin, which a search of many sites, rebonded shapes and random moves had found in r²SCAN and HSE06, without strain and with an older build. Other low shapes or spins were tried again here, and any that came lower was taken. HSE06 relaxed the atoms to 0.005 eV/Å without strain, and to 0.01 at each strain of the series. DD-r²SCAN and r²SCAN each moved the atoms again, without strain. Each method has its own lattice and elastic constants, and its cutoff's middle is 390 eV in HSE06, 450 eV in DD-r²SCAN and 450 eV in r²SCAN. DD-r²SCAN is a dielectric-dependent global hybrid on r²SCAN, whose 8.5% of exact exchange is the inverse of r²SCAN's optical permittivity. G₀W₀ gives only the slope of the host's gap, on r²SCAN's orbitals and lattice and among 6×6×6 k-points, and warned that its gap or screening isn't converged. Each relaxed cell was searched for lower electronic states, with an open shell's net spin held. A strained one starts from the unstrained structure and magnetic order, so another form may come lower under strain. Dipoles come from the stress less the perfect supercell's, averaged over the defect's own symmetry. Charged formation energies have Kumagai and Oba's correction, with r²SCAN's static permittivity and its slope in the strain. Their dipoles take the band edge's own slope, in place of the program's estimated offset.", "known_error": "Against measurements, and as a share of their mean size, HSE06 missed the volumes of 12 dopants in Si, Ge, GaAs and diamond by 20% on average, the pressure shifts of 16 levels in Si, Ge, GaAs and InP by 19%, and the traceless dipoles of 6 defects in Si and diamond by 26%, with every clear sign right. Most of those levels' shifts are largely the band's own. No other host was checked, and so no oxide or nitride.", "definitions": "Strain and stress are positive in tension. The conventional cell's a lies along x and its b in the plane of x and y, and tensors are listed as xx, yy, zz, yz, xz and xy. The elastic dipole is minus the formation energy's slope in the strain, with the atoms' chemical potentials fixed. The relaxation volume is that energy's slope in the pressure, where 1 Å³ is 6.24 meV/GPa. It's the crystal's change of volume at a fixed number of sites. An atom's listed neighbours are only its nearest, and may leave out bonds that are over about a tenth longer. A charged defect's values depend on where its electrons go, and have the Fermi level tied to the valence band's top unless they name the conduction band. Where a strain splits either edge, dipoles and slopes take its mean, while the series takes the highest valence state and the lowest conduction one. Under biaxial strain the crystal is a film on the named plane with a free face, and under uniaxial stress a bar along the named direction with free sides, both by linear elasticity. Slopes are for the printed orientation under each equivalent plane or direction. The series takes at each sign the one that lowers the energy most, as if the defect could turn. Each charge is oriented and turned by itself, so the difference of two charges' printed slopes needn't be a level's.", "notes": ["At the charge 0: Another spin lay close in the search, so the spin is uncertain.", "At the charge -2: In the search this pair lay above its separated parts at every Fermi level, so it isn't bound, and would last only while they can't move."], "host_crystal": {"space_group": "Fd-3m", "a_b_c_Å": {"HSE06": [5.439, 5.439, 5.439], "DD-r²SCAN": [5.438, 5.438, 5.438], "r²SCAN": [5.444, 5.444, 5.444]}, "volume_per_atom_Å3": {"HSE06": 20.11, "DD-r²SCAN": 20.1, "r²SCAN": 20.17}, "bulk_modulus_GPa": {"HSE06": 98, "DD-r²SCAN": 99, "r²SCAN": 97}, "elastic_constants_in_HSE06_GPa": {"C11": 169, "C12": 63, "C44": 81}, "band_gap_eV": {"HSE06": 1.14, "DD-r²SCAN": 1.13, "r²SCAN": 0.77}, "gap_under_pressure_meV_per_GPa": {"HSE06": -17.8, "DD-r²SCAN": -17.0, "r²SCAN": -17.7, "G₀W₀": -15.4}, "dipole_to_add_per_unit_charge_for_the_conduction_band_in_HSE06_eV": [-1.7, -1.7, -1.7, 0.0, 0.0, 0.0]}, "states": [{"charge": 0, "net_spin_μB": 0, "structure_in_HSE06": {"point_group_within_0.04_Å": "3m", "in_words": "One In has 3 Si at 2.54 Å and 1 B at 2.72 Å, and lies on a site of Si, which in the perfect crystal has 4 neighbours at a mean 2.35 Å. One B has 3 Si at 2.03 Å, and lies 0.46 Å from a site of Si, which in the perfect crystal has 4 neighbours at a mean 2.35 Å.", "nearest_atoms_Å": ["B -0.79 0.79 0.79", "In 0.79 -0.79 -0.79", "Si 0.72 1.75 1.75", "Si -1.75 1.75 -0.72", "Si -1.75 -0.72 1.75", "Si -0.67 -2.25 -2.25", "Si 2.25 0.67 -2.25", "Si 2.25 -2.25 0.67"]}, "Bader_charges_and_volumes_in_HSE06": "In +0.42 e and 24.0 Å³; B -1.69 e and 19.7 Å³", "elastic_dipole_eV": {"HSE06": [-1.8, -1.8, -1.8, -3.1, 3.1, 3.1], "DD-r²SCAN": [-2.2, -2.2, -2.2, -3.4, 3.4, 3.4], "r²SCAN": [-2.5, -2.5, -2.5, -3.6, 3.6, 3.6]}, "relaxation_volume_Å3": {"HSE06": -3.0, "DD-r²SCAN": -3.6, "r²SCAN": -4.1}, "slopes_of_the_formation_energy": {"meV_per_%_of_biaxial_strain": {"(0 0 1), (0 1 0), (1 0 0)": {"HSE06": 23, "DD-r²SCAN": 28, "r²SCAN": 31}}, "meV_per_%_of_strain_under_uniaxial_stress": {"[1 1 0], [1 0 1], [0 1 -1]": {"HSE06": -22, "DD-r²SCAN": -23, "r²SCAN": -24}, "[1 -1 0], [1 0 -1], [0 1 1]": {"HSE06": 43, "DD-r²SCAN": 49, "r²SCAN": 53}}}}, {"charge": -1, "net_spin_μB": 1, "structure_in_HSE06": {"point_group_within_0.04_Å": "3m", "in_words": "One In has 1 B at 2.46 Å and 3 Si at 2.55 Å, and lies 0.24 Å from a site of Si, which in the perfect crystal has 4 neighbours at a mean 2.35 Å. One B has 3 Si at 2.04 Å and 1 In at 2.46 Å, and lies 0.34 Å from a site of Si, which in the perfect crystal has 4 neighbours at a mean 2.35 Å. The largest moments, in μB, are 0.23 on B and 0.15 on In.", "nearest_atoms_Å": ["B -0.71 0.71 0.71", "In 0.71 -0.71 -0.71", "Si 0.70 1.75 1.75", "Si -1.75 1.75 -0.70", "Si -1.75 -0.70 1.75", "Si -0.62 -2.25 -2.25", "Si 2.25 0.62 -2.25", "Si 2.25 -2.25 0.62"]}, "Bader_charges_and_volumes_in_HSE06": "In +0.45 e and 22.9 Å³; B -1.71 e and 18.9 Å³", "elastic_dipole_eV": {"HSE06": [-2.9, -2.9, -2.9, -1.5, 1.5, 1.5], "DD-r²SCAN": [-2.9, -2.9, -2.9, -1.5, 1.5, 1.5], "r²SCAN": [-3.0, -3.0, -3.0, -1.6, 1.6, 1.6]}, "relaxation_volume_Å3": {"HSE06": -4.8, "DD-r²SCAN": -4.8, "r²SCAN": -5.0}, "relaxation_volume_with_the_Fermi_level_at_the_conduction_band_Å3": {"HSE06": -2.0, "DD-r²SCAN": -2.0, "r²SCAN": -2.2}, "slopes_of_the_formation_energy": {"meV_per_%_of_biaxial_strain": {"(0 0 1), (0 1 0), (1 0 0)": {"HSE06": 37, "DD-r²SCAN": 37, "r²SCAN": 38}}, "meV_per_%_of_strain_under_uniaxial_stress": {"[1 1 0], [1 0 1], [0 1 -1]": {"HSE06": 2, "DD-r²SCAN": 1, "r²SCAN": 1}, "[1 -1 0], [1 0 -1], [0 1 1]": {"HSE06": 33, "DD-r²SCAN": 34, "r²SCAN": 34}}}}, {"charge": -2, "net_spin_μB": 0, "structure_in_HSE06": {"point_group_within_0.04_Å": "3m", "in_words": "One In has 1 B at 2.29 Å and 3 Si at 2.56 Å, and lies 0.33 Å from a site of Si, which in the perfect crystal has 4 neighbours at a mean 2.35 Å. One B has 3 Si at 2.02 to 2.03 Å and 1 In at 2.29 Å, and lies 0.26 Å from a site of Si, which in the perfect crystal has 4 neighbours at a mean 2.35 Å.", "nearest_atoms_Å": ["B 0.66 0.66 -0.66", "In -0.66 -0.66 0.66", "Si 1.75 1.75 0.66", "Si 1.75 -0.66 -1.75", "Si -0.66 1.75 -1.75", "Si 0.56 -2.25 2.25", "Si -2.25 0.57 2.25", "Si -2.25 -2.25 -0.56"]}, "Bader_charges_and_volumes_in_HSE06": "In +0.44 e and 22.2 Å³; B -1.68 e and 17.9 Å³", "elastic_dipole_eV": {"HSE06": [-3.6, -3.6, -3.6, -0.6, -0.6, 0.6], "DD-r²SCAN": [-3.6, -3.6, -3.6, -0.6, -0.6, 0.6], "r²SCAN": [-3.6, -3.6, -3.6, -0.6, -0.6, 0.6]}, "relaxation_volume_Å3": {"HSE06": -5.9, "DD-r²SCAN": -5.8, "r²SCAN": -5.9}, "relaxation_volume_with_the_Fermi_level_at_the_conduction_band_Å3": {"HSE06": -0.2, "DD-r²SCAN": -0.4, "r²SCAN": -0.3}, "slopes_of_the_formation_energy": {"meV_per_%_of_biaxial_strain": {"(0 0 1), (0 1 0), (1 0 0)": {"HSE06": 45, "DD-r²SCAN": 46, "r²SCAN": 45}}, "meV_per_%_of_strain_under_uniaxial_stress": {"[1 1 0], [1 0 -1], [0 1 -1]": {"HSE06": 15, "DD-r²SCAN": 15, "r²SCAN": 15}, "[1 -1 0], [0 1 1], [1 0 1]": {"HSE06": 28, "DD-r²SCAN": 28, "r²SCAN": 28}}}}], "levels": [{"transition": "(0/-1)", "above_the_valence_band_eV": {"HSE06": 0.25, "DD-r²SCAN": 0.21, "r²SCAN": 0.1}, "growth_of_its_distance_from_the_valence_band_meV_per_GPa": {"HSE06": -11, "DD-r²SCAN": -8, "r²SCAN": -5}, "growth_of_its_distance_from_the_conduction_band_meV_per_GPa": {"HSE06": -6, "DD-r²SCAN": -9, "r²SCAN": -12}}, {"transition": "(-1/-2)", "above_the_valence_band_eV": {"HSE06": 0.63, "DD-r²SCAN": 0.64, "r²SCAN": 0.47}, "growth_of_its_distance_from_the_valence_band_meV_per_GPa": {"HSE06": -7, "DD-r²SCAN": -7, "r²SCAN": -6}, "growth_of_its_distance_from_the_conduction_band_meV_per_GPa": {"HSE06": -11, "DD-r²SCAN": -10, "r²SCAN": -12}}], "agreement_of_the_methods": "Each of the defect's volumes and slopes has 3 methods. Of the 16 that aren't close to zero, they agree on every sign, and their range is a median 9% of the largest size. They agree on the order of the charges' volumes.", "series_in_HSE06": {"hydrostatic_pressure": {"volume_change_%": [-1.5, 0.0, 1.5], "pressure_GPa": [1.52, 0.0, -1.42], "band_gap_eV": [1.109, 1.136, 1.162], "charge_0": {"change_in_formation_energy_meV": [-31, 0, 23], "mean_distance_from_In_to_its_3_nearest_Si_Å": [2.529, 2.536, 2.542], "mean_distance_from_B_to_its_3_nearest_Si_Å": [2.023, 2.034, 2.046]}, "charge_-1": {"change_in_formation_energy_meV": [-47, 0, 41], "mean_distance_from_In_to_its_1_nearest_B_Å": [2.434, 2.457, 2.48], "mean_distance_from_B_to_its_3_nearest_Si_Å": [2.025, 2.036, 2.047]}, "charge_-2": {"change_in_formation_energy_meV": [-57, 0, 51], "mean_distance_from_In_to_its_1_nearest_B_Å": [2.273, 2.285, 2.296], "mean_distance_from_B_to_its_3_nearest_Si_Å": [2.014, 2.026, 2.037]}, "(0/-1)_above_the_valence_band_eV": [0.231, 0.246, 0.265], "(-1/-2)_above_the_valence_band_eV": [0.617, 0.627, 0.637]}, "biaxial_strain_on_(0 0 1)_unless_another_is_named": {"strain_%": [-2.0, -1.0, 0.0, 1.0, 2.0], "stress_GPa": [-3.92, -1.9, 0.0, 1.8, 3.49], "volume_change_per_unit_strain": 1.26, "band_gap_eV": [0.89, 1.015, 1.136, 0.965, 0.799], "rise_of_the_valence_top_beyond_its_mean_slope_meV": [97, 46, 0, 86, 169], "what_spin–orbit_coupling_would_add_to_that_rise_meV": [0, 0, 0, -14, -16], "charge_0": {"change_in_formation_energy_meV": [-133, -43, 0, 6, -14], "mean_distance_from_In_to_its_3_nearest_Si_Å": [2.533, 2.533, 2.536, 2.544, 2.553], "mean_distance_from_B_to_its_3_nearest_Si_Å": [2.018, 2.025, 2.034, 2.044, 2.053]}, "charge_-1": {"change_in_formation_energy_meV": [-213, -93, 0, -58, -130], "mean_distance_from_In_to_its_1_nearest_B_Å": [2.402, 2.433, 2.457, 2.472, 2.481], "mean_distance_from_B_to_its_3_nearest_Si_Å": [2.017, 2.027, 2.036, 2.046, 2.055]}, "charge_-2": {"change_in_formation_energy_meV": [-295, -140, 0, -129, -259], "mean_distance_from_In_to_its_1_nearest_B_Å": [2.265, 2.275, 2.285, 2.294, 2.304], "mean_distance_from_B_to_its_3_nearest_Si_Å": [2.007, 2.016, 2.026, 2.035, 2.045]}, "(0/-1)_above_the_valence_band_eV": [0.167, 0.196, 0.246, 0.182, 0.131], "(-1/-2)_above_the_valence_band_eV": [0.545, 0.581, 0.627, 0.556, 0.498]}, "uniaxial_stress_along_[1 1 0]_unless_another_is_named": {"strain_%": [-1.0, 0.0, 1.0], "stress_GPa": [-1.76, 0.0, 1.7], "volume_change_per_unit_strain": 0.59, "band_gap_eV": [1.027, 1.136, 1.048], "rise_of_the_valence_top_beyond_its_mean_slope_meV": [74, 0, 40], "what_spin–orbit_coupling_would_add_to_that_rise_meV": [-13, 0, -5], "charge_0": {"direction": ["[1 -1 0]", null, "[1 1 0]"], "change_in_formation_energy_meV": [-61, 0, -21], "mean_distance_from_In_to_its_3_nearest_Si_Å": [2.537, 2.536, 2.541], "mean_distance_from_B_to_its_3_nearest_Si_Å": [2.031, 2.034, 2.04]}, "charge_-1": {"direction": ["[1 -1 0]", null, "[1 1 0]"], "change_in_formation_energy_meV": [-114, 0, -38], "mean_distance_from_In_to_its_1_nearest_B_Å": [2.438, 2.457, 2.46], "mean_distance_from_B_to_its_3_nearest_Si_Å": [2.033, 2.036, 2.042]}, "charge_-2": {"direction": ["[1 -1 0]", null, "[1 1 0]"], "change_in_formation_energy_meV": [-177, 0, -66], "mean_distance_from_In_to_its_1_nearest_B_Å": [2.282, 2.285, 2.291], "mean_distance_from_B_to_its_3_nearest_Si_Å": [2.02, 2.026, 2.029]}, "(0/-1)_above_the_valence_band_eV": [0.193, 0.246, 0.229], "(-1/-2)_above_the_valence_band_eV": [0.565, 0.627, 0.6]}}, "run_times": ["r²SCAN relaxation and search for lower states of the perfect supercell, in the DFT code (256 atoms): 158 s on 16 vCPUs (AMD EPYC).", "r²SCAN relaxation, in the DFT code, 2 runs (256 atoms): 143 to 466 s each on 8 vCPUs (AMD EPYC).", "HSE06 relaxation and search for lower states of the perfect supercell, in the DFT code (256 atoms): 30 s on one H200.", "HSE06 relaxation, in the DFT code, 2 runs (256 atoms): 16 to 26 s each on one H100.", "HSE06 relaxation and search for lower states, in the DFT code, 3 runs (256 atoms): 43 to 67 s each on one H100.", "HSE06 relaxations and searches for lower states under strain of the perfect supercell, in the DFT code, 2 runs (256 atoms): 59 to 105 s each on one H100.", "HSE06 relaxations and searches for lower states under strain of the perfect supercell, in the DFT code, 2 runs (256 atoms): 61 to 65 s each on one H200.", "HSE06 relaxations and searches for lower states under strain, in the DFT code, 3 runs (256 atoms): 269 to 315 s each on one H100.", "DD-r²SCAN relaxation and search for lower states of the perfect supercell, in the DFT code (256 atoms): 47 s on one H200.", "DD-r²SCAN relaxation and search for lower states, in the DFT code, 3 runs (256 atoms): 55 to 77 s each on one H100.", "r²SCAN relaxation and search for lower states, in the DFT code, 3 runs (256 atoms): 152 to 270 s each on 16 vCPUs (AMD EPYC)."]}